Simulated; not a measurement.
{"film": "amorphous InGaZnO₄ (cooled at 270 K/ps)", "defect": "an oxygen vacancy", "series": "Oxygen vacancies in amorphous InGaZnO₄ (cooled at 270 K/ps), from site to site", "method": "Plane-wave PAW DFT in our DFT code, at the one k-point (¼, ¼, ¼) and at the film's own fixed lattice. r²SCAN found the structures, with the middle of a smooth cutoff at 330 eV in the searches and then at 540 eV. HSE06, DD-PBE0 and HISS are single points at those structures, at 510 eV. DD-PBE0 has 1/ε∞ = 0.279 of exact exchange, by the film's calculated ε∞, and HISS is a double range-separated hybrid. An even number of electrons was relaxed without spin, and then tested for a lower magnetic state in r²SCAN, but in the hybrids only at saddles with a narrow gap. \"HSE06, relaxed\" is no single point, but has each structure converged again in HSE06. At each charge DFT relaxed starting structures about the site, and for a full shell that stayed there a learned potential proposed more. The lowest form at the site was taken, which needn't be the lowest in the cell. Where hops were searched, it then settled, step by step, into any lower minimum that it reaches with its electrons kept, either over less than 0.2 eV or, if that minimum is no hop away, by a way no higher than its lowest hop. Values are for the settled form unless they say otherwise. A vacancy lies at that O site of the perfect film which is left over when all O are matched to those by the least movement, so it can move while trapped electrons stay on some of the same metals. An ionised one often settles at another site, and its main level then includes that move. Annealing, which wasn't done, would let an ionised one find lower sites and the glass close up further about it, and so raise its levels. A hop moves an O or H by over 1.5 Å to another site, or changes what an H is bonded to. It keeps any trapped electrons at every minimum and saddle on its way, and in r²SCAN has a barrier back of at least 0.15 eV. Its barrier is r²SCAN's highest saddle over the start, with no zero-point energy or correction for images. Where it has several, those within 0.1 eV of that one were tested too, and some lower ones, as where its prefactor is large. Its rate adds the waiting time over any of them that lengthens the wait by a quarter or more in some method. An untested one may still be the slowest. A rate is along that one way, and counts no time in any minimum but the start. A hop's end may fall further. A single hop may be undone, so these aren't the activation energies of diffusion. Climbing-image nudged elastic bands (NEBs) ran towards the likeliest neighbouring minima. A saddle was sought at each hump, and any that converged was relaxed down both sides, until saddles, or NEBs with no hump, joined the two ends, or a few rounds had run. The lowest hops found are given, with each sort of end in turn. Rates are from harmonic transition-state theory with quantum modes and no thermal expansion, times Skodje and Truhlar's tunnelling factor for a parabolic barrier. A prefactor is one saddle's rate divided by exp(−barrier/kT), so it includes the zero-point energy, which the barrier leaves out. Every method's rate has r²SCAN's prefactor, in which any other mode within 15 cm⁻¹ of zero counts as 15. The modes are the whole cell's, at the lower cutoff. Structures and charges are r²SCAN's. In, Ga and Zn count as bonded to O within 2.65, 2.35 and 2.5 Å, and to H within 2.45, 2.2 and 2.25. A bond to O is broken or made if it passes that by 0.15 Å on both sides. Coordinates are in Å from the O, the vacant site, the H or the middle of two H.", "film's_making": "The film is modelled by 8 cubic, periodic and stoichiometric cells of 168 atoms, with no surface and no hydrogen of their own. A learned potential cooled each from a melt, at 270 K/ps from 1,900 to 700 K, at no pressure. r²SCAN relaxed the cells to zero pressure, though a cube keeps a shear stress of about 1 GPa, and aged them: it put a vacancy (neutral, and +2) or a proton at each O, or a hydride beside each metal atom, relaxed, undid that and relaxed again, and kept any form that was over 0.04 eV lower with no O–O or metal–metal bond. A wider search can still find lower ones. A sputtered or ALD film isn't made so, and its structure may differ.", "known_errors": "At 34 sites r²SCAN's search was repeated with twice the effort and another seed. Of their 50 lowest barriers, 37 stayed within 0.05 eV. The rest moved by a median of 24%, and three several-fold, mostly as the defect began in another form. At the full cutoff and with opposite finite differences, 12 hops' r²SCAN prefactors moved by 0.08 of a decade (root mean square; 20%), but the harmonic approximation itself wasn't tested. Converged again in cells eight times as large, in r²SCAN at the lower cutoff, 61 barriers moved by 0.10 eV (root mean square; 12% of their mean), and most where the defect rearranges the film widely. Nine more had saddles whose filled level lay over r²SCAN's conduction edge or within 0.3 eV of it, and at least four of those ionised. Even with their electrons kept at the defect, the nine fell by 25% on average (17% in HSE06 at those structures), and two by over 75%. At the same structures, 31 r²SCAN barriers differed in VASP by 0.05 eV (root mean square; 6%). Against the RPA at the same structures, 36 barriers of defects with H were on average 12% lower in r²SCAN, and 7 to 8% in HSE06 and DD-PBE0, while HISS's scattered by 12%. For 24 of bare vacancies, the root mean square difference was 5% in HSE06 and DD-PBE0, 10% in r²SCAN and 14% in HISS. ", "lab_check": "We found no measured barrier or rate that is known to be this defect's, so these values are unchecked. Models of films' anneals and transistors' drift that were built on like calculations have missed their tests against measurements.", "cell": {"atoms": "In24 Ga24 Zn24 O96", "side_Å": 13.05, "film's_density_g/cm³": 5.75}, "site": "cell 2, site 146 (InGaZn2), an O that was chosen at random, apart from its cell's others", "charges": [{"charge": "+2", "start": {"vacant_O_site_in_the_perfect_film,_which_isn't_the_chosen_one": {"its_metals_(and_how_many_O_each_has)": "In at 2.06 Å (6 O), In at 2.11 Å (5 O), In at 2.13 Å (6 O)", "Bader_charge_e": -1.3, "electron's_potential_energy_over_the_mean_at_O_eV": 0.62}}, "search": "21 relaxations at neighbouring places, 45 NEBs and 58 saddles", "hops": [{"hop": "the vacancy moves", "saddles_on_the_way": 2, "film's_change": {"furthest_move": "O by 2.05 Å", "move_over_0.5_Å": "11 O, 3 Zn, 1 Ga and 2 In", "bonds_broken": "5 In–O, 1 Ga–O and 3 Zn–O", "bonds_made": "4 In–O, 1 Ga–O and 4 Zn–O"}, "saddle": {"its_unstable_mode_moves_most": "O", "moving_O's_metals": "In at 1.97 Å (4 O), In at 2.00 Å (5 O)", "atoms_within_3.5_Å_of_the_moving_O_xyz": "O 0.00 0.00 0.00; In 0.01 -1.79 -0.82; In 0.89 1.76 0.32; O -1.07 2.70 -0.21; Ga -2.59 1.62 -0.35; Zn -0.60 1.09 -2.87; O 0.47 2.18 2.27; O -3.14 0.03 0.49; O -2.28 0.91 -2.08; O 2.80 -0.44 -1.65; O -2.08 -2.15 -1.47; O -0.74 -3.32 0.53; O 1.66 -2.93 -0.81", "imaginary_wavenumber_cm⁻¹": 124}, "end": {"metals_about_the_emptied_site": "In2Zn"}, "end_over_the_start_eV": {"r²SCAN": -0.04, "HSE06": -0.04, "DD-PBE0": -0.06, "HISS": -0.11, "HSE06, relaxed": -0.06}, "barrier_eV": {"r²SCAN": 0.61, "HSE06": 0.55, "DD-PBE0": 0.51, "HISS": 0.38, "HSE06, relaxed": 0.56}, "barrier's_range_across_methods": {"eV": 0.23, "percent_of_their_mean": 44}, "zero-point_change_eV": 0.05, "other_saddles_that_slow_it": [{"over_r²SCAN's_highest_eV": {"r²SCAN": -0.22, "HSE06": -0.09, "DD-PBE0": -0.05, "HISS": 0.12}, "imaginary_wavenumber_cm⁻¹": 82, "zero-point_change_eV": -0.02, "prefactor_THz": {"100 °C": 3.9, "250 °C": 3.7, "400 °C": 3.6}}], "rates": {"100 °C": {"prefactor_THz": 0.26, "log10_of_the_rate_per_second": {"r²SCAN": 3.2, "HSE06": 4.0, "DD-PBE0": 4.5, "HISS": 5.8, "HSE06, relaxed": 3.9}, "range_in_decades": 2.5}, "250 °C": {"prefactor_THz": 0.37, "log10_of_the_rate_per_second": {"r²SCAN": 5.7, "HSE06": 6.3, "DD-PBE0": 6.6, "HISS": 7.6, "HSE06, relaxed": 6.2}, "range_in_decades": 1.8}, "400 °C": {"prefactor_THz": 0.42, "log10_of_the_rate_per_second": {"r²SCAN": 7.1, "HSE06": 7.5, "DD-PBE0": 7.8, "HISS": 8.5, "HSE06, relaxed": 7.4}, "range_in_decades": 1.4}}, "notes": ["Its rates count the other saddle given too, while the barrier and the prefactor beside them are those of r²SCAN's highest alone. A height over it is from single points at both saddles, as the search left them, with spin tested only at a narrow gap. Relaxed HSE06 takes HSE06's."]}, {"hop": "the vacancy moves", "saddles_on_the_way": 3, "at_the_highest": "a rearrangement on the way", "film's_change": {"furthest_move": "O by 1.92 Å", "move_over_0.5_Å": "15 O, 3 In, 7 Zn and 2 Ga", "bonds_broken": "7 In–O, 2 Ga–O and 4 Zn–O", "bonds_made": "8 In–O, 1 Ga–O and 5 Zn–O"}, "saddle": {"its_unstable_mode_moves_most": "O", "moving_O's_metals": "In at 2.01 Å (5 O), In at 2.13 Å (6 O)", "atoms_within_3.5_Å_of_the_moving_O_xyz": "O 0.00 0.00 0.00; In 0.25 0.73 -1.86; In 0.48 0.12 2.07; In -1.00 2.51 0.60; O -1.80 -0.14 2.11; In 1.68 -2.18 0.35; O 2.42 -0.41 1.30; O -2.64 1.48 -0.07; O 0.18 -2.15 2.13; O 2.48 0.73 -1.68; O 0.47 2.23 2.10; In -3.06 -0.49 0.36; Zn 3.15 0.87 0.14; O -0.25 -0.72 -3.23; O -1.60 1.54 -2.60; O -2.34 -2.42 0.75", "imaginary_wavenumber_cm⁻¹": 167}, "end": {"metals_about_the_emptied_site": "In3"}, "end_over_the_start_eV": {"r²SCAN": 0.48, "HSE06": 0.32, "DD-PBE0": 0.24, "HISS": -0.01, "HSE06, relaxed": 0.32}, "barrier_eV": {"r²SCAN": 0.76, "HSE06": 0.6, "DD-PBE0": 0.53, "HISS": 0.3, "HSE06, relaxed": 0.61}, "barrier's_range_across_methods": {"eV": 0.46, "percent_of_their_mean": 83}, "zero-point_change_eV": 0.09, "other_saddles_that_slow_it": [{"over_r²SCAN's_highest_eV": {"r²SCAN": -0.38, "HSE06": -0.14, "DD-PBE0": -0.07, "HISS": 0.19}, "imaginary_wavenumber_cm⁻¹": 82, "zero-point_change_eV": -0.02, "prefactor_THz": {"100 °C": 3.9, "250 °C": 3.7, "400 °C": 3.6}}], "rates": {"100 °C": {"prefactor_THz": 0.054, "log10_of_the_rate_per_second": {"r²SCAN": 0.5, "HSE06": 2.6, "DD-PBE0": 3.6, "HISS": 5.8, "HSE06, relaxed": 2.6}, "range_in_decades": 5.4}, "250 °C": {"prefactor_THz": 0.087, "log10_of_the_rate_per_second": {"r²SCAN": 3.6, "HSE06": 5.2, "DD-PBE0": 5.9, "HISS": 7.6, "HSE06, relaxed": 5.1}, "range_in_decades": 4.0}, "400 °C": {"prefactor_THz": 0.11, "log10_of_the_rate_per_second": {"r²SCAN": 5.3, "HSE06": 6.5, "DD-PBE0": 7.1, "HISS": 8.5, "HSE06, relaxed": 6.5}, "range_in_decades": 3.2}}, "notes": ["Its rates count the other saddle given too, while the barrier and the prefactor beside them are those of r²SCAN's highest alone. A height over it is from single points at both saddles, as the search left them, with spin tested only at a narrow gap. Relaxed HSE06 takes HSE06's."]}, {"hop": "the vacancy moves", "saddles_on_the_way": 1, "film's_change": {"furthest_move": "O by 1.86 Å", "move_over_0.5_Å": "4 O, 1 Zn and 2 In", "bonds_broken": "3 In–O, 1 Ga–O and 1 Zn–O", "bonds_made": "5 In–O and 1 Zn–O"}, "saddle": {"its_unstable_mode_moves_most": "O", "moving_O's_metals": "In at 2.04 Å (5 O), In at 2.27 Å (6 O)", "atoms_within_3.5_Å_of_the_moving_O_xyz": "O 0.00 0.00 0.00; In 1.71 -1.12 0.03; In 0.54 1.62 1.49; Ga -1.53 -0.68 2.03; In 0.43 1.93 -1.89; O -1.68 1.23 1.81; O 2.48 0.87 0.93; O 0.22 2.87 -0.13; O -2.66 -1.16 0.66; O -0.24 0.65 -3.31; In -0.39 -1.34 -3.11; In -3.32 0.82 0.22; O 1.31 -3.18 0.00; O -0.76 -2.26 2.51", "imaginary_wavenumber_cm⁻¹": 168}, "end": {"metals_about_the_emptied_site": "In2Ga2"}, "end_over_the_start_eV": {"r²SCAN": 0.11, "HSE06": 0.0, "DD-PBE0": -0.03, "HISS": -0.23, "HSE06, relaxed": 0.01}, "barrier_eV": {"r²SCAN": 0.93, "HSE06": 0.9, "DD-PBE0": 0.89, "HISS": 0.84, "HSE06, relaxed": 0.9}, "barrier's_range_across_methods": {"eV": 0.09, "percent_of_their_mean": 10}, "zero-point_change_eV": 0.02, "rates": {"100 °C": {"prefactor_THz": 8.3, "log10_of_the_rate_per_second": {"r²SCAN": 0.3, "HSE06": 0.8, "DD-PBE0": 0.8, "HISS": 1.5, "HSE06, relaxed": 0.7}, "range_in_decades": 1.2}, "250 °C": {"prefactor_THz": 11.0, "log10_of_the_rate_per_second": {"r²SCAN": 4.1, "HSE06": 4.4, "DD-PBE0": 4.4, "HISS": 4.9, "HSE06, relaxed": 4.3}, "range_in_decades": 0.9}, "400 °C": {"prefactor_THz": 12.0, "log10_of_the_rate_per_second": {"r²SCAN": 6.1, "HSE06": 6.3, "DD-PBE0": 6.4, "HISS": 6.8, "HSE06, relaxed": 6.3}, "range_in_decades": 0.7}}}]}, {"charge": "0", "start": {"vacant_O_site_in_the_perfect_film": {"its_metals_(and_how_many_O_each_has)": "Ga at 1.84 Å (4 O), Zn at 1.98 Å (4 O), Zn at 2.15 Å (4 O), In at 2.20 Å (5 O)", "Bader_charge_e": -1.29, "electron's_potential_energy_over_the_mean_at_O_eV": -0.36}, "trapped_electrons": {"of_the_highest_filled_level": "Ga with 3 O has 22% (and gains 0.70 e), In with 4 O has 14% (and gains 0.44 e)", "closest_of_those_metals": "Ga–In at 2.76 Å, against 3.49 in the perfect film"}}, "search": "12 relaxations at neighbouring places, 18 NEBs and 17 saddles", "ionising": "It can give electrons to the conduction band. In r²SCAN the lowest such way found has its top 0.92 eV over the start. That is only an upper bound, and has no rate, since the band lies well over its true edge at this k-point. That way is lower than any hop that was found at this charge, so in r²SCAN it would probably ionise first.", "hops": [{"hop": "the vacancy moves", "saddles_on_the_way": 1, "film's_change": {"furthest_move": "O by 2.86 Å", "move_over_0.5_Å": "1 O and 1 Zn", "bonds_broken": "2 In–O", "bonds_made": "1 In–O, 1 Ga–O and 1 Zn–O"}, "saddle": {"its_unstable_mode_moves_most": "O", "moving_O's_metals": "Ga at 1.91 Å (4 O), Zn at 1.91 Å (3 O), In at 2.25 Å (6 O)", "atoms_within_3.5_Å_of_the_moving_O_xyz": "O 0.00 0.00 0.00; Ga -1.90 0.12 0.11; Zn 0.47 -1.04 -1.53; In 1.46 1.67 0.37; O 0.11 2.68 -0.81; O -2.42 -1.45 0.92; O 0.23 1.89 2.28; O 1.30 0.28 -2.69; O -2.45 1.63 1.10; In -0.19 1.69 -2.64; O 1.00 -1.24 2.83; O 2.62 0.76 2.00; Ga 1.14 0.57 3.19", "imaginary_wavenumber_cm⁻¹": 67}, "end": {"trapped_electrons": {"of_the_highest_filled_level": "Zn with 3 O has 20% (and gains 0.50 e), In with 5 O has 11% (and gains 0.37 e), In with 5 O has 10% (and gains 0.31 e)", "closest_of_those_metals": "Zn–In at 2.91 Å, against 3.42 in the perfect film"}, "metals_about_the_emptied_site": "In2Zn"}, "end_over_the_start_eV": {"r²SCAN": -0.54, "HSE06": -0.46, "DD-PBE0": -0.42, "HISS": -0.28, "HSE06, relaxed": -0.51}, "barrier_eV": {"r²SCAN": 1.08, "HSE06": 1.34, "DD-PBE0": 1.47, "HISS": 1.8, "HSE06, relaxed": 1.37}, "barrier's_range_across_methods": {"eV": 0.72, "percent_of_their_mean": 51}, "zero-point_change_eV": -0.07, "rates": {"100 °C": {"prefactor_THz": 250.0, "log10_of_the_rate_per_second": {"DD-PBE0": -5.4, "HISS": -10.0}, "range_in_decades": 4.6}, "250 °C": {"prefactor_THz": 190.0, "log10_of_the_rate_per_second": {"DD-PBE0": 0.1, "HISS": -3.1}, "range_in_decades": 3.3}, "400 °C": {"prefactor_THz": 170.0, "log10_of_the_rate_per_second": {"DD-PBE0": 3.2, "HISS": 0.7}, "range_in_decades": 2.5}}, "notes": ["At the saddle, in r²SCAN, HSE06 and relaxed HSE06, the highest filled level lies over the conduction edge or within 0.3 eV of it, so in a larger cell the band may take its electrons."]}]}], "note_on_the_runs": "A run of rough relaxations has up to four, with the time of all and the steps of the longest.", "run_times": ["rough r²SCAN relaxations of a search, in our DFT code, 10 runs (167 atoms): 176 to 472 s each on 8 vCPUs (AMD EPYC).", "rough r²SCAN bands, with their saddles and descents, in our DFT code, 63 runs (167 atoms): 92 to 1,958 s each on 8 vCPUs (AMD EPYC).", "r²SCAN saddle search and single point, in our DFT code, 5 runs (167 atoms): 291 to 625 s each on 8 vCPUs (AMD EPYC).", "single points in HSE06, DD-PBE0, HISS, with the search for lower states, in our DFT code, 8 runs (167 atoms): 42 to 109 s each on one H200.", "HSE06 saddle search and single point, in our DFT code, 4 runs (167 atoms): 29 to 33 s each on one H200.", "r²SCAN relaxation and single point, in our DFT code, 4 runs (167 atoms): 237 to 330 s each on 8 vCPUs (AMD EPYC).", "HSE06 relaxation and single point, in our DFT code, 4 runs (167 atoms): 20 to 24 s each on one H200.", "the whole cell's rough r²SCAN force constants, by finite differences, in our DFT code, 6 runs (167 atoms): 162 to 314 s each on one H200.", "the whole cell's rough r²SCAN force constants, by finite differences, in our DFT code, 2 runs (167 atoms): 190 to 213 s each on one H100.", "single points in r²SCAN, HSE06, DD-PBE0, HISS, with the search for lower states, in our DFT code, 4 runs (167 atoms): 44 to 59 s each on one H100."]}